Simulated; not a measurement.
{"formula": "YZnSi", "space_group": "P6_3/mmc", "property": "Bader charges", "method": {"name": "r²SCAN, with Bader's analysis of the density", "program": "our DFT code", "known_error": "In our tests on over 100 crystals, our DFT code's and VASP's mean charges of an element differed by 0.01 e in the median, and by about 0.3 e at most, in perchlorates, where our DFT code's match a calculation with all the electrons."}, "notes": ["A Bader charge is not an oxidation state: in a salt it's usually smaller, and in an alloy it also counts how the atoms share the space.", "Our own script averages the atoms' charges, and gives any maximum of the density on a bond between two like atoms of a non-metal or metalloid to those atoms.", "Electrons between the atoms, as in an electride, count as an atom's unless the density has a maximum there."], "structure": {"cell": {"a": 4.1, "c": 16.1}, "sites": [["Y", "2a", 0, 0, 0], ["Y", "2b", 0, 0, 0.25], ["Zn", "4f", "1/3", "2/3", 0.1327], ["Si", "4f", "1/3", "2/3", 0.6206]], "relaxed_in": "r²SCAN", "starting_structure": "a guess, made by putting other elements into another crystal's structure, and relaxing or resizing it with learned potentials"}, "values": {"mean_charges_e": {"Y": 1.68, "Zn": -0.54, "Si": -1.14}, "mean_basin_volumes_Å3": {"Y": 16.1, "Zn": 18.4, "Si": 24.2}}, "ground_state": {"method": "r²SCAN", "program": "our DFT code", "energy_above_hull_meV_per_atom": 0, "magnetic_order": "none"}, "run_times": {"this_property": ["Our DFT code, r²SCAN single point with Bader charges (12 atoms, 432 k-points): 23 s on 4 vCPUs (AMD EPYC)."]}}